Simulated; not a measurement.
{"title": "A molecule parts over two of the surface's atoms (the etchant: HF; the proton's relay: none; the surface: bare rutile SnO₂(110); the earlier steps: 3 × HF on one Sn; the atoms to which its halves are drawn: Sn and O)", "sort": "a molecule parts over two of the surface's atoms", "series": [{"series": "A molecule parts over two of the surface's atoms (the etchant: HF; the proton's relay: none; the earlier steps: 3 × HF on one cation; the atoms to which its halves are drawn: a cation and O)", "what_changes": "the surface and its site", "here": "bare rutile SnO₂(110); Sn and O"}, {"series": "A molecule parts over two of the surface's atoms (the etchant: HF; the proton's relay: none; the surface: bare rutile SnO₂(110); the atoms to which its halves are drawn: Sn and O; the earlier steps' gas: HF)", "what_changes": "the number of earlier steps on that atom", "here": "3"}, {"series": "A molecule parts over two of the surface's atoms (the etchant: HX; the proton's relay: none; the surface: bare rutile SnO₂(110); the earlier steps: 3 × HX on one Sn; the atoms to which its halves are drawn: Sn and O)", "what_changes": "the halogen X", "here": "F"}], "method": "The structures were to be converged with r²SCAN+rVV10 on a slab, in VASP 6.6.1, after any search for them with a learned potential.", "no_result": "The potential found no product of an earlier step that holds together. ", "run_times": ["search for the lowest product with the learned potential PET-MAD and D3(BJ), 3 runs (146 to 150 atoms): 432 to 924 s each on 16 vCPUs (AMD EPYC, Intel Xeon).", "r²SCAN+rVV10 relaxation in VASP, with the learned potential PET-MAD choosing the steps (144 atoms): 1,036 s on 16 vCPUs (AMD EPYC).", "r²SCAN+rVV10 single point in VASP, after a rough start in RPBE, 4 runs (144 to 148 atoms): 334 to 600 s each on 32 vCPUs (AMD EPYC, Intel Xeon).", "r²SCAN+rVV10 relaxation of a molecule in VASP, with the learned potential PET-MAD choosing the steps (2 atoms): 112 s on 8 vCPUs (AMD EPYC).", "r²SCAN+rVV10 single point of a molecule in VASP, after a rough start in RPBE (2 atoms): 94 s on 8 vCPUs (AMD EPYC).", "r²SCAN+rVV10 relaxation in VASP, with the learned potential PET-MAD choosing the steps, 3 runs (146 to 148 atoms): 823 to 1,833 s each on 32 vCPUs (AMD EPYC)."]}